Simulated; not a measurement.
{"material": "Pm-3m RuAl(111) on I4₁/amd SrCu₂O₂(100)", "family": "metals on semiconductors and insulators", "design": {"substrate": "SrCu2O2", "film": "RuAl", "fit": 1}, "method": "One abrupt interface between two stoichiometric slabs in vacuum, at 0 K, with the film strained to the substrate. Indices are on the axes of each space group's standard setting. Each crystal was relaxed beforehand in r²SCAN+rVV10 in VASP. The learned potential PET-MAD ranked its faces and endings, and with D3 chose the arrangement, and but for magnetic metals and some other magnets set the film's thinning and inner displacements and each slab's far face, which DFT holds as they are. r²SCAN+rVV10 in our DFT code (PAW, 480 eV, dipole correction) relaxed up to 6 Å on each side of the interface, and the same atoms of each slab alone, for up to three pairs of endings. The values are those of the pair with the highest work of separation less the cost of its two cuts, which is the potential's less what the bare slabs gain in DFT. Band edges are those of the unstrained bulk crystals in HSE06, plus any spin–orbit shift from r²SCAN in VASP, lined up by the atoms' potentials in each slab's middle, and followed to the interface along any field there.", "check_against_measurements": {"summary": "The barriers were compared with published measurements on 249 pairs, whatever face was measured and with a pair's two barriers related by its measured gap, and were 0.45 eV off for electrons and 0.53 for holes (root mean square), with the largest misses on wide gaps. Their differences between two substrates under one metal beat predicting none, though for electrons only narrowly without the gaps of over 5 eV, but those between two metals on one substrate didn't: they were 0.44 eV off against 0.38, though 70% of those measured at 0.2 eV or more had the right sign. The works were compared with those of 62 pairs, mostly from liquid drops on ceramics or glass and then raised by 28% (the median by which the solid metals' calculated surface energies exceed their liquids' measured surface tensions), and were 0.76 J/m² too high on average, most of all on nitrides, SiC and diamond, and their differences were worse than predicting none (1.04 against 0.54 J/m²). The dipole is unchecked. Where two metals' barriers were calculated to differ by 0.65 eV or more, the measured difference was typically a third of that, so a ranking of metals is the calculation's, and may not hold in real contacts. The 25 electron barriers that were calculated at 0.6 eV or less, with 1.5 eV or more for holes, were 0.5 eV too low on average. About a fifth of the library was added after this comparison: most of its magnets, ordered alloys and semimetals, every crystal of over 24 atoms, and those with Pr, Nd or a noble gas. Eleven electron barriers with those metals, seven of them Cr's, were then 0.77 eV off, or 0.43 without Cr on BN, which was 2.2 eV too low. Three more were stopped unfinished.", "properties": {"electron barrier": {"bar": "missed, with an error in a change of substrate of 0.63 eV, against a bar of 0.40 and 1.31 for predicting no change", "least_change_taken_as_resolved": "0.65 eV"}, "hole barrier": {"bar": "missed, with an error in a change of substrate of 0.80 eV, against a bar of 0.40 and 1.71 for predicting no change", "least_change_taken_as_resolved": "0.8 eV"}}, "failed": {"a barrier's change between two metals on one substrate": "an error of 0.44 eV, against a bar of 0.40 and 0.38 for predicting no change", "work of separation": "an error in a change of 1.04 J/m², against a bar of 0.45 and 0.54 for predicting no change"}}, "known_limit": "Against measurements of liquid metals on crystals with a gap, this method's works of separation did worse than predicting no change. They are those of ideal, clean faces, and can be many times the measured ones, above all on diamond, SiC and nitrides. Our DFT code often warns that a k-mesh, which is shifted off Γ, lacks the crystal's symmetry. For 107 bulk crystals with that warning, the HSE06 gaps were within 0.1 eV of VASP's. Its effect on the slabs is untested.", "warnings": ["Nothing tests how far the two crystals would react in time, or whether this interface could be grown. Other faces, endings or oxygen contents can give very different values."], "caution": "Some of these results are doubtful; see the notes after them.", "substrate": {"formula": "SrCu2O2", "space_group": "I4_1/amd", "lattice_lengths_A": [5.418, 5.418, 9.833], "face": "(100)", "cells_in_the_ending": 1, "outer_planes_before_relaxing": "Cu, Sr₂Cu₂O₄ at 1.4 Å, Cu₂ at 2.7 Å (the cut goes through a plane of Cu₂, and leaves it partly filled, with Cu)", "on_the_relaxed_bare_face": "each element's outermost atom lies at a depth of 0.0 Å for Cu, 0.5 Å for O and 0.6 Å for Sr", "hse06_gap_eV": 3.09, "r2scan_rvv10_gap_without_spin_orbit_coupling_eV": 2.03, "spin_orbit_coupling_included": true, "bare_ionisation_energy_eV": 4.71, "bare_electron_affinity_eV": 1.62}, "film": {"formula": "RuAl", "space_group": "Pm-3m", "lattice_lengths_A": [2.979, 2.979, 2.979], "face": "(111)", "cells_in_the_ending": 1, "outer_planes_before_relaxing": "Ru, Al at 0.9 Å, Ru at 1.7 Å, Al at 2.6 Å", "on_the_relaxed_bare_face": "each element's outermost atom lies at a depth of 0.0 Å for Ru and 0.7 Å for Al", "note": "The lattice lengths are the unstrained crystal's, and the bare levels the strained film's.", "bare_work_function_eV": 4.52}, "fit": "7 cells of RuAl(111) on 2 of SrCu₂O₂(100), with [12-3] along [010], in 106.6 Å² and 238 atoms; the film is strained by +1.9% and −2.8% in the plane and +0.6% along its normal", "values": {"electron_barrier_eV": 1.44, "hole_barrier_eV": 1.65, "work_of_separation_J_per_m2": 2.39, "shortest_distance_across_A": 2.02, "interface_dipole_eV": 1.47}, "standard_errors": {}, "definitions": {"electron_barrier_eV": "The substrate's conduction edge less the Fermi level.", "hole_barrier_eV": "The Fermi level less the substrate's valence edge.", "work_of_separation_J_per_m2": "The energy to part the interface into two relaxed slabs, with the film still strained.", "shortest_distance_across_A": "The shortest distance between an atom of the substrate and one of the film.", "interface_dipole_eV": "How far joining raises the film's levels against the substrate's, from where a common vacuum level puts them."}, "search": ["the learned potential PET-MAD, with D3's dispersion, relaxed 32 placings of 2 pairs of endings, and has a work of separation of 2.48 J/m² for this one", "SrCu₂O₂ ends, before relaxing and in one cell of its face, in Cu, Sr₂Cu₂O₄ at 1.4 Å, Cu₂ at 2.7 Å (the cut goes through a plane of Cu₂, and leaves it partly filled, with Cu)", "RuAl ends, before relaxing and in one cell of its face, in Ru, Al at 0.9 Å, Ru at 1.7 Å, Al at 2.6 Å"], "other_endings": ["in the same DFT with RuAl ending in Al, Ru at 0.9 Å, Al at 1.7 Å, Ru at 2.6 Å, which ranks 0.16 J/m² behind: electron barrier 1.35 eV, hole barrier 1.74 eV, dipole +1.69 eV and work of separation 2.25 J/m², with a bare work function of 4.66 eV for RuAl and Al–O nearest across (its joined cell's furthest atom, of Cu, moved 2.15 Å; less sure, for a rearranged joined cell, a rearranged bare slab and the start of a reaction or of mixing)"], "bonding": "shortest distance across 2.02 Å (Ru–O, the film's atom first); contacts within 1.17 times their covalent radii and 0.7 Å of both atoms' shortest: Ru–O 5.6 per nm² at 2.02–2.09 Å, Al–Cu 3.8 per nm² at 2.39–2.90 Å, Ru–Cu 16.9 per nm² at 2.46–2.77 Å, Al–Sr 3.8 per nm² at 3.26–3.42 Å, Ru–Sr 1.9 per nm² at 3.76–3.80 Å", "structure": {"cell_A": [[-10.836, 0.0, 0.0], [-5.418, -9.833, 0.0], [0.0, 0.0, 43.2]], "symbols": "Cu Sr Sr Cu Cu O O O O Cu Cu Sr Sr Cu Cu O O O O Cu Cu Sr Sr Cu Cu O O O O Cu Cu Sr Sr Cu Cu O O O O Cu Cu Sr Sr Cu Cu O O O O Cu Cu Sr Sr Cu Cu O O O O Cu Cu Sr Sr Cu Cu O O O O Cu Cu Sr Sr Cu Cu O O O O Cu Cu Sr Sr Cu Cu O O O O Cu Cu Sr Sr Cu Cu O O O O Cu Cu Sr Sr Cu Cu O O O O Cu Cu Sr Sr Cu Cu O O O O Cu Cu Sr Sr Cu Cu O O O O Cu Cu Sr Sr Cu Cu O O O O Cu Al Ru Al Ru Al Ru Al Ru Al Ru Al Ru Al Ru Al Ru Al Ru Al Ru Al Ru Al Ru Al Ru Al Ru Al Ru Al Ru Al Ru Al Ru Al Ru Al Ru Al Ru Al Ru Al Ru Al Ru Al Ru Al Ru Al Ru Al Ru Al Ru Al Ru Al Ru Al Ru Al Ru Al Ru Al Ru Al Ru Al Ru Al Ru Al Ru Al Ru Al Ru Al Ru Al Ru Al Ru Al Ru Al Ru Al Ru Al Ru Al Ru", "substrate_atoms": 140, "positions_from_the_learned_potential_A": [[-10.84, -9.29, 6.64], [-8.13, -7.5, 7.23], [-10.84, -4.94, 7.2], [-9.47, -1.36, 7.17], [-6.79, -1.36, 7.17], [-10.84, -7.45, 7.1], [-8.13, -5.14, 7.24], [-2.71, -0.14, 7.35], [-5.42, -2.55, 7.35], [-8.13, -3.86, 8.52], [-5.42, -8.29, 8.81], [-10.84, -2.48, 9.9], [-2.71, -0.08, 9.92], [-6.77, -6.19, 9.9], [-9.48, -6.19, 9.9], [-8.12, -2.56, 9.84], [-10.84, -9.81, 9.95], [-10.84, -4.94, 9.93], [-8.13, -7.44, 9.9], [-5.42, -8.64, 11.34], [-8.13, -3.74, 11.24], [-8.13, -7.37, 12.63], [-5.42, -4.92, 12.63], [-9.48, -1.23, 12.63], [-6.77, -1.23, 12.63], [-10.84, -7.36, 12.63], [-8.13, -4.93, 12.63], [-8.13, -9.82, 12.63], [-5.42, -2.47, 12.63], [-8.13, -3.69, 13.99], [-10.84, -8.6, 13.99], [-10.84, -2.46, 15.34], [-2.71, 0.0, 15.34], [-6.77, -6.15, 15.34], [-9.48, -6.15, 15.34], [-8.13, -2.44, 15.34], [-5.42, -0.01, 15.34], [-10.84, -4.9, 15.34], [-8.13, -7.39, 15.34], [-10.84, -8.6, 16.7], [-8.13, -3.69, 16.7], [-8.13, -7.37, 18.05], [-10.84, -4.92, 18.05], [-9.48, -1.23, 18.05], [-6.77, -1.23, 18.05], [-10.84, -7.36, 18.05], [-8.13, -4.93, 18.05], [-8.13, -9.82, 18.05], [-5.42, -2.47, 18.05], [-8.11, -3.78, 19.5], [-10.85, -8.57, 19.44], [-10.82, -2.44, 20.63], [-2.75, -0.01, 20.66], [-6.76, -6.12, 20.74], [-9.48, -6.13, 20.7], [-8.11, -2.55, 20.86], [-10.84, -9.82, 20.79], [-10.86, -4.93, 20.65], [-8.11, -7.35, 20.68], [-10.74, -8.67, 22.22], [-8.26, -3.65, 22.33], [-8.15, -7.29, 23.38], [-10.98, -4.93, 23.3], [-9.87, -1.79, 24.06], [-7.51, -2.46, 24.47], [-10.71, -7.45, 23.59], [-8.53, -4.9, 23.63], [-8.23, -9.75, 23.03], [-5.64, -2.5, 23.44], [-6.05, -0.51, 23.97], [-5.42, -9.29, 6.64], [-13.55, -7.5, 7.23], [-5.42, -4.94, 7.2], [-4.05, -1.36, 7.17], [-1.37, -1.36, 7.17], [-5.42, -7.45, 7.1], [-13.55, -5.14, 7.24], [-8.13, -0.14, 7.35], [-10.84, -2.55, 7.35], [-2.71, -3.86, 8.52], [-10.84, -8.29, 8.81], [-5.42, -2.48, 9.9], [-8.13, -0.08, 9.92], [-12.19, -6.19, 9.9], [-4.06, -6.19, 9.9], [-2.71, -2.56, 9.84], [-5.42, -9.81, 9.95], [-5.42, -4.94, 9.93], [-13.54, -7.44, 9.9], [-10.84, -8.64, 11.34], [-2.71, -3.74, 11.24], [-13.55, -7.37, 12.63], [-10.84, -4.92, 12.63], [-4.06, -1.23, 12.63], [-1.35, -1.23, 12.63], [-5.42, -7.36, 12.63], [-13.55, -4.93, 12.63], [-13.55, -9.82, 12.63], [-10.84, -2.47, 12.63], [-2.71, -3.69, 13.99], [-5.42, -8.6, 13.99], [-5.42, -2.46, 15.34], [-8.13, 0.0, 15.34], [-12.19, -6.15, 15.34], [-4.06, -6.15, 15.34], [-2.71, -2.44, 15.34], [-10.84, -0.01, 15.34], [-5.42, -4.9, 15.34], [-13.55, -7.39, 15.34], [-5.42, -8.6, 16.7], [-2.71, -3.69, 16.7], [-13.55, -7.37, 18.05], [-5.42, -4.92, 18.05], [-4.06, -1.23, 18.05], [-1.35, -1.23, 18.05], [-5.42, -7.36, 18.05], [-13.55, -4.93, 18.05], [-13.55, -9.82, 18.05], [-10.84, -2.47, 18.05], [-2.75, -3.74, 19.47], [-5.39, -8.56, 19.45], [-5.43, -2.44, 20.92], [-8.12, -0.09, 20.87], [-12.19, -6.2, 20.7], [-4.06, -6.2, 20.74], [-2.81, -2.52, 20.84], [-16.18, -9.78, 20.82], [-5.38, -4.92, 20.74], [-13.54, -7.43, 20.72], [-5.45, -8.58, 22.21], [-2.66, -3.64, 22.31], [-13.35, -7.5, 23.36], [-5.19, -4.88, 23.38], [-3.58, -0.54, 24.64], [-1.49, -1.17, 23.18], [-5.61, -7.27, 23.49], [-13.5, -5.03, 23.57], [-7.89, -0.04, 23.33], [-11.17, -2.57, 22.95], [-5.34, -9.33, 24.61], [-7.46, -8.87, 36.56], [-9.04, -4.17, 35.85], [-8.27, -6.51, 34.92], [-7.5, -8.85, 34.07], [-9.05, -4.16, 33.23], [-8.28, -6.5, 32.36], [-7.52, -8.84, 31.5], [-9.06, -4.16, 30.64], [-8.29, -6.49, 29.73], [-7.53, -8.83, 28.93], [-9.09, -4.16, 28.08], [-8.3, -6.5, 27.06], [-7.59, -8.79, 26.35], [-10.34, -8.28, 25.43], [-6.69, -4.66, 36.56], [-13.68, -9.79, 35.85], [-7.49, -2.3, 34.92], [-6.73, -4.63, 34.07], [-13.7, -9.78, 33.23], [-7.51, -2.29, 32.36], [-6.74, -4.62, 31.5], [-13.71, -9.77, 30.64], [-7.52, -2.28, 29.77], [-6.74, -4.63, 28.91], [-13.73, -9.78, 28.05], [-7.51, -2.32, 27.17], [-6.72, -4.61, 26.36], [-8.98, -4.17, 25.47], [-14.43, -7.47, 36.56], [-5.17, -2.76, 35.85], [-4.4, -5.1, 34.92], [-14.47, -7.44, 34.07], [-5.18, -2.76, 33.23], [-4.41, -5.1, 32.36], [-14.48, -7.43, 31.5], [-5.2, -2.75, 30.64], [-4.43, -5.09, 29.77], [-14.49, -7.43, 28.92], [-5.21, -2.73, 28.09], [-4.38, -5.1, 27.09], [-14.5, -7.6, 26.39], [-5.86, -7.01, 25.52], [-2.82, -3.25, 36.56], [-9.81, -8.38, 35.85], [-3.62, -0.89, 34.92], [-2.86, -3.23, 34.07], [-9.83, -8.37, 33.23], [-3.64, -0.88, 32.36], [-2.87, -3.22, 31.5], [-9.84, -8.36, 30.65], [-3.66, -0.87, 29.78], [-2.9, -3.21, 28.93], [-9.84, -8.33, 28.09], [-3.69, -0.8, 27.15], [-2.94, -3.06, 26.38], [-5.18, -2.56, 25.43], [-10.56, -6.06, 36.56], [-1.3, -1.36, 35.85], [-11.36, -3.7, 34.92], [-10.6, -6.04, 34.07], [-1.31, -1.35, 33.23], [-11.38, -3.69, 32.36], [-10.61, -6.03, 31.5], [-1.33, -1.35, 30.66], [-11.39, -3.69, 29.75], [-10.62, -6.03, 28.92], [-1.36, -1.34, 28.15], [-11.43, -3.67, 27.1], [-10.67, -5.9, 26.4], [-13.31, -5.38, 25.58], [-9.78, -1.85, 36.56], [-5.94, -6.98, 35.85], [-5.17, -9.32, 34.92], [-9.83, -1.82, 34.07], [-5.96, -6.97, 33.23], [-5.19, -9.31, 32.36], [-9.84, -1.81, 31.5], [-5.97, -6.96, 30.64], [-5.2, -9.3, 29.78], [-9.84, -1.82, 28.96], [-5.99, -6.97, 28.1], [-5.22, -9.35, 27.18], [-9.8, -1.86, 26.45], [-1.3, -1.32, 25.68], [-5.91, -0.44, 36.56], [-12.91, -5.57, 35.85], [-12.14, -7.91, 34.92], [-5.96, -0.42, 34.07], [-12.92, -5.56, 33.23], [-12.15, -7.9, 32.36], [-5.97, -0.41, 31.5], [-12.94, -5.55, 30.66], [-12.17, -7.89, 29.77], [-5.99, -0.37, 28.93], [-12.93, -5.54, 28.16], [-12.16, -7.84, 27.09], [-6.06, -0.45, 26.43], [-8.33, -0.11, 25.33]], "relaxed_positions_A": [[-10.84, -9.29, 6.64], [-8.13, -7.5, 7.23], [-10.84, -4.94, 7.2], [-9.47, -1.36, 7.17], [-6.79, -1.36, 7.17], [-10.84, -7.45, 7.1], [-8.13, -5.14, 7.24], [-2.71, -0.14, 7.35], [-5.42, -2.55, 7.35], [-8.13, -3.86, 8.52], [-5.42, -8.29, 8.81], [-10.84, -2.48, 9.9], [-2.71, -0.08, 9.92], [-6.77, -6.19, 9.9], [-9.48, -6.19, 9.9], [-8.12, -2.56, 9.84], [-10.84, -9.81, 9.95], [-10.84, -4.94, 9.93], [-8.13, -7.44, 9.9], [-5.42, -8.64, 11.34], [-8.13, -3.74, 11.24], [-8.13, -7.37, 12.63], [-5.42, -4.92, 12.63], [-9.48, -1.23, 12.63], [-6.77, -1.23, 12.63], [-10.84, -7.36, 12.63], [-8.13, -4.93, 12.63], [-8.13, -9.82, 12.63], [-5.42, -2.47, 12.63], [-8.13, -3.69, 13.99], [-10.84, -8.6, 13.99], [-10.84, -2.46, 15.34], [-2.71, 0.0, 15.34], [-6.77, -6.15, 15.34], [-9.48, -6.15, 15.34], [-8.13, -2.44, 15.34], [-5.42, -0.01, 15.34], [-10.84, -4.9, 15.34], [-8.13, -7.39, 15.34], [-10.84, -8.6, 16.7], [-8.13, -3.69, 16.7], [-8.13, -7.37, 18.05], [-10.84, -4.92, 18.05], [-9.48, -1.23, 18.05], [-6.77, -1.23, 18.05], [-10.84, -7.36, 18.05], [-8.13, -4.93, 18.05], [-8.13, -9.82, 18.05], [-5.42, -2.47, 18.05], [-8.1, -3.78, 19.49], [-10.86, -8.57, 19.44], [-10.81, -2.43, 20.62], [-2.75, -0.01, 20.64], [-6.75, -6.12, 20.76], [-9.47, -6.14, 20.69], [-8.1, -2.55, 20.86], [-10.85, -9.83, 20.78], [-10.85, -4.94, 20.64], [-8.1, -7.35, 20.69], [-10.72, -8.7, 22.23], [-8.23, -3.66, 22.33], [-8.15, -7.29, 23.37], [-10.93, -4.92, 23.26], [-9.95, -1.79, 24.07], [-7.59, -2.47, 24.5], [-10.67, -7.48, 23.59], [-8.49, -4.88, 23.65], [-8.33, -9.76, 23.02], [-5.8, -2.53, 23.47], [-6.11, -0.49, 24.0], [-5.42, -9.29, 6.64], [-13.55, -7.5, 7.23], [-5.42, -4.94, 7.2], [-4.05, -1.36, 7.17], [-1.37, -1.36, 7.17], [-5.42, -7.45, 7.1], [-13.55, -5.14, 7.24], [-8.13, -0.14, 7.35], [-10.84, -2.55, 7.35], [-2.71, -3.86, 8.52], [-10.84, -8.29, 8.81], [-5.42, -2.48, 9.9], [-8.13, -0.08, 9.92], [-12.19, -6.19, 9.9], [-4.06, -6.19, 9.9], [-2.71, -2.56, 9.84], [-5.42, -9.81, 9.95], [-5.42, -4.94, 9.93], [-13.54, -7.44, 9.9], [-10.84, -8.64, 11.34], [-2.71, -3.74, 11.24], [-13.55, -7.37, 12.63], [-10.84, -4.92, 12.63], [-4.06, -1.23, 12.63], [-1.35, -1.23, 12.63], [-5.42, -7.36, 12.63], [-13.55, -4.93, 12.63], [-13.55, -9.82, 12.63], [-10.84, -2.47, 12.63], [-2.71, -3.69, 13.99], [-5.42, -8.6, 13.99], [-5.42, -2.46, 15.34], [-8.13, 0.0, 15.34], [-12.19, -6.15, 15.34], [-4.06, -6.15, 15.34], [-2.71, -2.44, 15.34], [-10.84, -0.01, 15.34], [-5.42, -4.9, 15.34], [-13.55, -7.39, 15.34], [-5.42, -8.6, 16.7], [-2.71, -3.69, 16.7], [-13.55, -7.37, 18.05], [-5.42, -4.92, 18.05], [-4.06, -1.23, 18.05], [-1.35, -1.23, 18.05], [-5.42, -7.36, 18.05], [-13.55, -4.93, 18.05], [-13.55, -9.82, 18.05], [-10.84, -2.47, 18.05], [-2.75, -3.74, 19.47], [-5.39, -8.55, 19.46], [-5.43, -2.44, 20.94], [-8.12, -0.09, 20.87], [-12.19, -6.19, 20.69], [-4.05, -6.2, 20.77], [-2.8, -2.53, 20.85], [-16.19, -9.76, 20.84], [-5.37, -4.92, 20.79], [-13.53, -7.43, 20.74], [-5.45, -8.56, 22.23], [-2.63, -3.69, 22.29], [-13.29, -7.5, 23.38], [-5.13, -4.89, 23.44], [-3.61, -0.62, 24.64], [-1.55, -1.15, 23.17], [-5.59, -7.3, 23.57], [-13.45, -5.05, 23.59], [-7.92, -0.04, 23.32], [-11.23, -2.56, 22.92], [-5.39, -9.34, 24.63], [-7.46, -8.89, 36.6], [-9.04, -4.19, 35.89], [-8.27, -6.53, 34.96], [-7.51, -8.86, 34.11], [-9.06, -4.18, 33.27], [-8.29, -6.52, 32.4], [-7.52, -8.85, 31.54], [-9.08, -4.17, 30.66], [-8.3, -6.5, 29.77], [-7.54, -8.85, 28.95], [-9.1, -4.18, 28.11], [-8.28, -6.52, 27.08], [-7.66, -8.85, 26.37], [-10.26, -8.34, 25.45], [-6.69, -4.67, 36.6], [-13.69, -9.81, 35.89], [-7.49, -2.31, 34.96], [-6.73, -4.65, 34.11], [-13.7, -9.8, 33.27], [-7.51, -2.3, 32.4], [-6.74, -4.64, 31.54], [-13.72, -9.78, 30.65], [-7.53, -2.3, 29.8], [-6.76, -4.63, 28.94], [-13.75, -9.77, 28.06], [-7.53, -2.32, 27.18], [-6.73, -4.62, 26.4], [-9.03, -4.18, 25.52], [-14.43, -7.48, 36.6], [-5.17, -2.78, 35.89], [-4.4, -5.12, 34.96], [-14.47, -7.46, 34.11], [-5.19, -2.77, 33.27], [-4.42, -5.11, 32.4], [-14.48, -7.45, 31.54], [-5.2, -2.77, 30.66], [-4.44, -5.11, 29.79], [-14.5, -7.46, 28.95], [-5.22, -2.77, 28.12], [-4.41, -5.15, 27.13], [-14.48, -7.54, 26.41], [-5.95, -7.07, 25.6], [-2.82, -3.27, 36.6], [-9.82, -8.4, 35.89], [-3.62, -0.91, 34.96], [-2.86, -3.24, 34.11], [-9.83, -8.39, 33.27], [-3.64, -0.9, 32.4], [-2.87, -3.24, 31.54], [-9.84, -8.38, 30.66], [-3.67, -0.89, 29.81], [-2.9, -3.23, 28.94], [-9.85, -8.34, 28.11], [-3.73, -0.84, 27.18], [-3.03, -3.08, 26.4], [-5.28, -2.52, 25.47], [-10.56, -6.08, 36.6], [-1.3, -1.38, 35.89], [-11.36, -3.72, 34.96], [-10.6, -6.05, 34.11], [-1.32, -1.37, 33.27], [-11.38, -3.71, 32.4], [-10.61, -6.05, 31.54], [-1.34, -1.36, 30.67], [-11.4, -3.69, 29.78], [-10.62, -6.04, 28.95], [-1.37, -1.35, 28.15], [-11.46, -3.7, 27.12], [-10.69, -5.94, 26.43], [-13.17, -5.29, 25.58], [-9.78, -1.87, 36.6], [-5.94, -7.0, 35.89], [-5.17, -9.34, 34.96], [-9.83, -1.84, 34.11], [-5.96, -6.99, 33.27], [-5.19, -9.33, 32.4], [-9.84, -1.83, 31.54], [-5.98, -6.98, 30.69], [-5.21, -9.32, 29.81], [-9.85, -1.83, 28.96], [-6.0, -6.96, 28.18], [-5.26, -9.32, 27.18], [-9.84, -1.86, 26.46], [-1.34, -1.38, 25.66], [-5.91, -0.46, 36.6], [-12.91, -5.59, 35.89], [-12.14, -7.93, 34.96], [-5.96, -0.43, 34.11], [-12.93, -5.58, 33.27], [-12.16, -7.92, 32.4], [-5.97, -0.43, 31.54], [-12.94, -5.57, 30.69], [-12.17, -7.9, 29.8], [-6.0, -0.4, 28.96], [-12.95, -5.58, 28.2], [-12.17, -7.85, 27.15], [-6.1, -0.39, 26.47], [-8.38, -0.11, 25.34]], "largest_force_eV_per_A": 0.063}, "notes_on_the_results": {"warnings": ["SrCu₂O₂'s bare levels, and so the dipole, are those of its partly filled plane, and may be far from a real surface's. So may the line-up, where the crystals hardly bond.", "The joined cell has rearranged, moving an atom of Cu in SrCu₂O₂ by 2.0 Å, and another search could end elsewhere.", "The crystals have begun to react or mix, and the values include that. These atoms have lost at least half of their shortest bonds to their own crystal, and are bonded to the other: 1 Cu of SrCu₂O₂ (from O to Al), 1 Cu of SrCu₂O₂ (from O to Ru) and 1 O of SrCu₂O₂ (from Cu to Ru).", "Alone, the slab of SrCu₂O₂ has rearranged, moving an atom of Cu by 3.1 Å. Its bare levels are that slab's, and the work is measured against it."]}, "run_times": ["structure search with the learned potential PET-MAD and D3 (238 atoms): 644 s on 16 vCPUs (AMD EPYC).", "r²SCAN+rVV10 potentials and edges of a bulk crystal in our DFT code (10 atoms): 8 s on 16 vCPUs (Intel Xeon).", "HSE06 band edges of a bulk crystal in our DFT code (10 atoms): 11 s on 16 vCPUs (AMD EPYC).", "r²SCAN+rVV10 relaxation of a slab in our DFT code, 5 runs (98 to 238 atoms): 56 to 1,938 s each on 16 vCPUs (AMD EPYC).", "r²SCAN+rVV10 single point of a slab in our DFT code, 2 runs (238 atoms): 428 to 453 s each on 60 vCPUs (Intel Xeon).", "r²SCAN+rVV10 single point of a slab in our DFT code, 3 runs (98 to 140 atoms): 68 to 352 s each on 16 vCPUs (AMD EPYC)."]}